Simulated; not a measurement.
{"material": "I4₁md TaP(101) on P-1 In₄Sn₃O₁₂(01-1)", "family": "metals on semiconductors and insulators", "design": {"substrate": "In4Sn3O12", "film": "TaP", "fit": 1}, "method": "One abrupt interface between two stoichiometric slabs in vacuum, at 0 K, with the film strained to the substrate. Indices are on the axes of each space group's standard setting. Each crystal was relaxed beforehand in r²SCAN+rVV10 in VASP. The learned potential PET-MAD ranked its faces and endings, and with D3 chose the arrangement, and but for magnetic metals and some other magnets set the film's thinning and inner displacements and each slab's far face, which DFT holds as they are. r²SCAN+rVV10 in our DFT code (PAW, 480 eV, dipole correction) relaxed up to 6 Å on each side of the interface, and the same atoms of each slab alone, for up to three pairs of endings. The values are those of the pair with the highest work of separation less the cost of its two cuts, which is the potential's less what the bare slabs gain in DFT. Band edges are those of the unstrained bulk crystals in HSE06, plus any spin–orbit shift from r²SCAN in VASP, lined up by the atoms' potentials in each slab's middle, and followed to the interface along any field there.", "check_against_measurements": {"summary": "The barriers were compared with published measurements on 249 pairs, whatever face was measured and with a pair's two barriers related by its measured gap, and were 0.45 eV off for electrons and 0.53 for holes (root mean square), with the largest misses on wide gaps. Their differences between two substrates under one metal beat predicting none, though for electrons only narrowly without the gaps of over 5 eV, but those between two metals on one substrate didn't: they were 0.44 eV off against 0.38, though 70% of those measured at 0.2 eV or more had the right sign. The works were compared with those of 62 pairs, mostly from liquid drops on ceramics or glass and then raised by 28% (the median by which the solid metals' calculated surface energies exceed their liquids' measured surface tensions), and were 0.76 J/m² too high on average, most of all on nitrides, SiC and diamond, and their differences were worse than predicting none (1.04 against 0.54 J/m²). The dipole is unchecked. Where two metals' barriers were calculated to differ by 0.65 eV or more, the measured difference was typically a third of that, so a ranking of metals is the calculation's, and may not hold in real contacts. The 25 electron barriers that were calculated at 0.6 eV or less, with 1.5 eV or more for holes, were 0.5 eV too low on average. About a fifth of the library was added after this comparison: most of its magnets, ordered alloys and semimetals, every crystal of over 24 atoms, and those with Pr, Nd or a noble gas. Eleven electron barriers with those metals, seven of them Cr's, were then 0.77 eV off, or 0.43 without Cr on BN, which was 2.2 eV too low. Three more were stopped unfinished.", "properties": {"electron barrier": {"bar": "missed, with an error in a change of substrate of 0.63 eV, against a bar of 0.40 and 1.31 for predicting no change", "least_change_taken_as_resolved": "0.65 eV"}, "hole barrier": {"bar": "missed, with an error in a change of substrate of 0.80 eV, against a bar of 0.40 and 1.71 for predicting no change", "least_change_taken_as_resolved": "0.8 eV"}}, "failed": {"a barrier's change between two metals on one substrate": "an error of 0.44 eV, against a bar of 0.40 and 0.38 for predicting no change", "work of separation": "an error in a change of 1.04 J/m², against a bar of 0.45 and 0.54 for predicting no change"}}, "known_limit": "Against measurements of liquid metals on crystals with a gap, this method's works of separation did worse than predicting no change. They are those of ideal, clean faces, and can be many times the measured ones, above all on diamond, SiC and nitrides.", "warnings": ["Only those faces of In₄Sn₃O₁₂ that have small cells were tried, so it may have one of lower energy.", "In₄Sn₃O₁₂ is an ordered cell, which stands for a crystal whose mixed atoms are usually disordered.", "Nothing tests how far the two crystals would react in time, or whether this interface could be grown. Other faces, endings or oxygen contents can give very different values."], "caution": "Some of these results are doubtful; see the notes after them.", "substrate": {"formula": "In4Sn3O12", "space_group": "P-1", "lattice_lengths_A": [6.178, 6.266, 12.492], "face": "(01-1)", "cells_in_the_ending": 1, "outer_planes_before_relaxing": "O₂, O₃ at 0.4 Å, In₃O at 0.9 Å, InSn₃ at 1.2 Å", "on_the_relaxed_bare_face": "each element's outermost atom lies at a depth of 0.0 Å for O, 0.7 Å for In and 1.0 Å for Sn", "hse06_gap_eV": 2.78, "r2scan_rvv10_gap_without_spin_orbit_coupling_eV": 1.78, "spin_orbit_coupling_included": true, "bare_ionisation_energy_eV": 8.14, "bare_electron_affinity_eV": 5.36}, "film": {"formula": "TaP", "space_group": "I4_1md", "lattice_lengths_A": [3.318, 3.318, 11.35], "face": "(101)", "cells_in_the_ending": 1, "outer_planes_before_relaxing": "P, Ta at 0.5 Å, Ta at 1.3 Å, P at 2.4 Å", "on_the_relaxed_bare_face": "each element's outermost atom lies at a depth of 0.0 Å for P and 0.6 Å for Ta", "note": "The lattice lengths are the unstrained crystal's, and the bare levels the strained film's.", "bare_work_function_eV": 4.74}, "fit": "4 cells of TaP(101) on 1 of In₄Sn₃O₁₂(01-1), with [1-1-1] along [100], in 78.2 Å² and 216 atoms; the film is strained by +2.0% and −2.3% in the plane and +0.4% along its normal", "values": {"electron_barrier_eV": -0.73, "hole_barrier_eV": 3.51, "work_of_separation_J_per_m2": 2.95, "shortest_distance_across_A": 2.0, "interface_dipole_eV": 0.11}, "standard_errors": {"work_of_separation_J_per_m2": 0.05, "electron_barrier_eV": 0.75, "hole_barrier_eV": 0.75, "interface_dipole_eV": 0.76, "shortest_distance_across_A": 0.01}, "definitions": {"electron_barrier_eV": "The substrate's conduction edge less the Fermi level.", "hole_barrier_eV": "The Fermi level less the substrate's valence edge.", "work_of_separation_J_per_m2": "The energy to part the interface into two relaxed slabs, with the film still strained.", "shortest_distance_across_A": "The shortest distance between an atom of the substrate and one of the film.", "interface_dipole_eV": "How far joining raises the film's levels against the substrate's, from where a common vacuum level puts them.", "standard_errors": "Rough allowances for tied endings, a field in a slab, charge in r²SCAN's bands or a semimetal's gap on the k-mesh. They aren't statistical, and leave out the method's own error."}, "search": ["the learned potential PET-MAD, with D3's dispersion, relaxed 128 placings of 4 pairs of endings, and has a work of separation of 2.88 J/m² for this one", "In₄Sn₃O₁₂ ends, before relaxing and in one cell of its face, in O₂, O₃ at 0.4 Å, In₃O at 0.9 Å, InSn₃ at 1.2 Å", "TaP ends, before relaxing and in one cell of its face, in P, Ta at 0.5 Å, Ta at 1.3 Å, P at 2.4 Å"], "other_endings": ["in the same DFT with In₄Sn₃O₁₂ ending in O₄, O₂ at 0.6 Å, InSn₃ at 0.9 Å, In₃O at 1.2 Å, which ranks 0.06 J/m² behind: electron barrier −0.38 eV, hole barrier 3.16 eV, dipole −0.32 eV and work of separation 2.86 J/m², with a bare ionisation energy of 8.23 eV for In₄Sn₃O₁₂ and Ta–O nearest across (its joined cell's furthest atom, of O, moved 1.75 Å; less sure, for charge in r²SCAN's own bands, a negative barrier, a rearranged joined cell and the start of a reaction or of mixing)", "another pair of endings ties with the first, in this ranking or in the potential's alone, so its values could have come first"], "bonding": "shortest distance across 2.00 Å (Ta–O, the film's atom first); contacts within 1.17 times their covalent radii and 0.7 Å of both atoms' shortest: Ta–O 16.6 per nm² at 2.00–2.29 Å, P–In 2.6 per nm² at 2.50–2.63 Å, P–Sn 1.3 per nm² at 2.62 Å, Ta–Sn 1.3 per nm² at 3.40 Å", "structure": {"cell_A": [[6.178, 0.0, 0.0], [-3.084, 12.652, 0.0], [0.0, 0.0, 50.4]], "symbols": "O O O O O O In In In Sn Sn Sn In O O O O O O O O O O O O In Sn Sn Sn In In In O O O O O O O O O O O O In In In Sn Sn Sn In O O O O O O O O O O O O In Sn Sn Sn In In In O O O O O O O O O O O O In In In Sn Sn Sn In O O O O O O O O O O O O In Sn Sn Sn In In In O O O O O O O O O O O O In In In Sn Sn Sn In O O O O O O O O O O O O In Sn Sn Sn In In In O O O O O O P Ta Ta P P Ta Ta P P Ta Ta P P Ta Ta P P Ta Ta P P Ta Ta P P Ta Ta P P Ta Ta P P Ta Ta P P Ta Ta P P Ta Ta P P Ta Ta P P Ta Ta P P Ta Ta P P Ta Ta P P Ta Ta P", "substrate_atoms": 152, "positions_from_the_learned_potential_A": [[4.72, 4.4, 7.29], [1.53, 2.59, 7.26], [1.52, 6.14, 7.55], [4.94, 0.69, 7.5], [1.77, 10.11, 7.62], [-1.67, 11.74, 7.73], [3.75, 2.61, 7.97], [0.52, 11.78, 8.09], [3.57, 5.91, 8.27], [3.65, 9.95, 8.31], [0.87, 7.89, 8.4], [0.65, 1.05, 8.27], [0.52, 4.36, 8.23], [2.97, 8.02, 8.56], [-0.57, 9.37, 8.55], [-0.71, 6.54, 8.98], [2.71, 1.04, 9.03], [2.76, 4.13, 9.17], [-0.47, 2.64, 9.18], [0.65, 11.52, 10.17], [3.53, 10.11, 10.32], [0.54, 0.42, 10.32], [0.87, 7.94, 10.46], [0.67, 4.87, 10.61], [3.45, 6.26, 10.82], [-0.37, 9.85, 10.97], [2.54, 0.56, 11.03], [-0.62, 6.37, 11.06], [2.6, 4.37, 11.17], [2.77, 8.27, 11.27], [-0.29, 2.52, 11.26], [2.49, 11.69, 11.42], [1.86, 2.45, 11.5], [4.52, 4.04, 11.77], [4.38, 0.95, 11.8], [-1.35, 8.26, 11.89], [-1.13, 11.54, 12.13], [1.5, 9.93, 12.22], [-0.31, 6.17, 13.08], [2.28, 4.56, 13.18], [2.5, 7.82, 13.41], [-0.16, 2.48, 13.49], [2.75, 12.05, 13.53], [2.31, 0.96, 13.81], [4.83, 4.43, 13.89], [4.49, 0.95, 14.0], [-1.59, 7.83, 14.05], [-1.52, 11.71, 14.14], [1.75, 9.7, 14.22], [1.67, 2.87, 14.25], [1.53, 6.24, 14.36], [-2.34, 9.83, 14.45], [0.42, 11.22, 14.68], [0.3, 8.26, 14.86], [3.68, 2.97, 14.91], [3.89, 5.99, 15.03], [0.52, 4.49, 15.12], [4.71, 0.8, 16.08], [-1.75, 11.94, 16.17], [1.55, 2.31, 16.29], [1.85, 9.67, 16.35], [1.73, 6.72, 16.52], [-1.7, 8.11, 16.75], [0.61, 11.7, 16.84], [3.56, 2.41, 16.95], [0.39, 8.24, 16.98], [3.66, 6.23, 17.06], [-2.44, 10.11, 17.15], [0.74, 4.33, 17.21], [0.39, 0.86, 17.31], [2.91, 4.32, 17.39], [-0.6, 5.89, 17.67], [5.39, 2.8, 17.72], [-0.36, 10.12, 17.8], [2.94, 0.73, 18.03], [2.45, 11.76, 18.12], [0.7, 8.02, 18.98], [3.29, 6.4, 19.08], [3.52, 9.66, 19.31], [0.85, 4.32, 19.39], [0.67, 1.24, 19.44], [3.33, 2.81, 19.72], [-0.33, 6.27, 19.79], [-0.68, 2.8, 19.9], [-0.58, 9.67, 19.96], [2.58, 0.9, 20.05], [2.76, 11.54, 20.13], [2.68, 4.72, 20.15], [2.54, 8.08, 20.26], [-1.33, 11.67, 20.35], [4.51, 0.41, 20.59], [1.31, 10.11, 20.76], [4.69, 4.82, 20.82], [-1.28, 7.83, 20.93], [1.53, 6.33, 21.03], [-0.46, 2.64, 21.98], [2.35, 1.13, 22.08], [2.56, 4.15, 22.19], [2.86, 11.52, 22.25], [2.74, 8.56, 22.42], [-0.69, 9.95, 22.65], [4.71, 0.89, 22.75], [4.57, 4.25, 22.85], [1.4, 10.08, 22.88], [-1.5, 8.07, 22.96], [-1.43, 11.95, 23.05], [1.75, 6.17, 23.11], [1.4, 2.7, 23.22], [3.92, 6.16, 23.29], [0.41, 7.73, 23.57], [0.22, 4.65, 23.62], [0.65, 11.96, 23.7], [3.96, 2.57, 23.93], [0.37, 0.95, 24.03], [1.72, 9.89, 24.9], [-1.83, 8.3, 25.04], [-1.61, 11.54, 25.28], [1.84, 6.08, 25.27], [1.68, 2.93, 25.42], [4.34, 4.66, 25.73], [0.62, 8.15, 25.65], [0.35, 4.57, 25.78], [0.56, 11.53, 25.8], [3.63, 2.73, 25.92], [0.71, 0.77, 26.04], [3.64, 6.58, 25.99], [3.49, 9.95, 26.15], [2.93, 0.77, 26.48], [5.56, 2.37, 26.44], [2.42, 11.98, 26.89], [-0.49, 6.67, 26.66], [-0.14, 9.81, 26.93], [2.39, 8.12, 26.87], [0.8, 4.6, 27.95], [3.46, 2.92, 27.97], [3.56, 6.18, 28.09], [0.9, 1.11, 28.12], [3.63, 9.88, 28.32], [0.81, 11.25, 29.42], [-0.41, 2.79, 28.58], [-0.52, 6.13, 28.62], [2.87, 11.99, 29.17], [-0.55, 9.81, 28.88], [2.91, 0.94, 28.72], [2.61, 8.08, 29.01], [2.67, 4.52, 29.08], [0.31, 7.89, 29.25], [1.75, 9.11, 30.9], [0.87, 5.9, 30.85], [4.85, 1.18, 29.61], [5.01, 4.55, 29.64], [0.15, 2.84, 30.92], [-1.75, 10.08, 43.14], [0.98, 12.63, 41.9], [-1.89, 11.77, 41.27], [2.07, 10.66, 40.79], [-0.99, 9.85, 39.87], [2.02, 12.36, 38.86], [-1.03, 11.54, 38.04], [2.98, 10.42, 37.54], [-0.06, 9.6, 36.73], [2.93, 12.11, 35.66], [-0.1, 11.3, 34.85], [-2.27, 10.19, 34.35], [1.64, 12.52, 33.51], [-2.34, 11.86, 32.45], [0.94, 11.02, 31.65], [-1.29, 9.89, 31.28], [3.65, 6.91, 43.14], [0.21, 9.47, 41.9], [3.51, 8.6, 41.27], [1.3, 7.5, 40.79], [4.42, 6.68, 39.87], [1.25, 9.19, 38.86], [-1.81, 8.37, 38.04], [2.21, 7.26, 37.54], [-0.83, 6.43, 36.73], [2.17, 8.96, 35.67], [-0.88, 8.13, 34.88], [3.13, 7.02, 34.34], [0.83, 9.35, 33.56], [3.04, 8.76, 32.53], [0.18, 7.82, 31.65], [3.98, 6.9, 31.12], [2.88, 3.75, 43.14], [-0.57, 6.3, 41.9], [2.74, 5.44, 41.27], [0.52, 4.34, 40.79], [3.64, 3.52, 39.87], [0.48, 6.03, 38.86], [3.6, 5.21, 38.04], [1.43, 4.1, 37.54], [4.57, 3.27, 36.73], [1.38, 5.8, 35.67], [4.51, 4.97, 34.88], [2.34, 3.86, 34.35], [0.04, 6.2, 33.56], [2.23, 5.6, 32.5], [-0.7, 4.66, 31.69], [3.15, 3.57, 31.33], [2.11, 0.59, 43.14], [4.84, 3.14, 41.9], [1.96, 2.28, 41.27], [-0.25, 1.18, 40.79], [2.87, 0.36, 39.87], [-0.3, 2.87, 38.86], [2.83, 2.05, 38.04], [0.66, 0.93, 37.54], [3.8, 0.11, 36.73], [0.61, 2.62, 35.68], [3.73, 1.79, 34.88], [1.57, 0.67, 34.35], [-0.74, 3.04, 33.61], [1.41, 2.36, 32.54], [4.74, 1.58, 31.69], [2.47, 0.47, 31.2]], "relaxed_positions_A": [[4.72, 4.4, 7.29], [1.53, 2.59, 7.26], [1.52, 6.14, 7.55], [4.94, 0.69, 7.5], [1.77, 10.11, 7.62], [-1.67, 11.74, 7.73], [3.75, 2.61, 7.97], [0.52, 11.78, 8.09], [3.57, 5.91, 8.27], [3.65, 9.95, 8.31], [0.87, 7.89, 8.4], [0.65, 1.05, 8.27], [0.52, 4.36, 8.23], [2.97, 8.02, 8.56], [-0.57, 9.37, 8.55], [-0.71, 6.54, 8.98], [2.71, 1.04, 9.03], [2.76, 4.13, 9.17], [-0.47, 2.64, 9.18], [0.65, 11.52, 10.17], [3.53, 10.11, 10.32], [0.54, 0.42, 10.32], [0.87, 7.94, 10.46], [0.67, 4.87, 10.61], [3.45, 6.26, 10.82], [-0.37, 9.85, 10.97], [2.54, 0.56, 11.03], [-0.62, 6.37, 11.06], [2.6, 4.37, 11.17], [2.77, 8.27, 11.27], [-0.29, 2.52, 11.26], [2.49, 11.69, 11.42], [1.86, 2.45, 11.5], [4.52, 4.04, 11.77], [4.38, 0.95, 11.8], [-1.35, 8.26, 11.89], [-1.13, 11.54, 12.13], [1.5, 9.93, 12.22], [-0.31, 6.17, 13.08], [2.28, 4.56, 13.18], [2.5, 7.82, 13.41], [-0.16, 2.48, 13.49], [2.75, 12.05, 13.53], [2.31, 0.96, 13.81], [4.83, 4.43, 13.89], [4.49, 0.95, 14.0], [-1.59, 7.83, 14.05], [-1.52, 11.71, 14.14], [1.75, 9.7, 14.22], [1.67, 2.87, 14.25], [1.53, 6.24, 14.36], [-2.34, 9.83, 14.45], [0.42, 11.22, 14.68], [0.3, 8.26, 14.86], [3.68, 2.97, 14.91], [3.89, 5.99, 15.03], [0.52, 4.49, 15.12], [4.71, 0.8, 16.08], [-1.75, 11.94, 16.17], [1.55, 2.31, 16.29], [1.85, 9.67, 16.35], [1.73, 6.72, 16.52], [-1.7, 8.11, 16.75], [0.61, 11.7, 16.84], [3.56, 2.41, 16.95], [0.39, 8.24, 16.98], [3.66, 6.23, 17.06], [-2.44, 10.11, 17.15], [0.74, 4.33, 17.21], [0.39, 0.86, 17.31], [2.91, 4.32, 17.39], [-0.6, 5.89, 17.67], [5.39, 2.8, 17.72], [-0.36, 10.12, 17.8], [2.94, 0.73, 18.03], [2.45, 11.76, 18.12], [0.7, 8.02, 18.98], [3.29, 6.4, 19.08], [3.52, 9.66, 19.31], [0.85, 4.32, 19.39], [0.67, 1.24, 19.44], [3.33, 2.81, 19.72], [-0.33, 6.27, 19.79], [-0.68, 2.8, 19.9], [-0.58, 9.67, 19.96], [2.58, 0.9, 20.05], [2.76, 11.54, 20.13], [2.68, 4.72, 20.15], [2.54, 8.08, 20.26], [-1.33, 11.67, 20.35], [4.51, 0.41, 20.59], [1.31, 10.11, 20.76], [4.69, 4.82, 20.82], [-1.28, 7.83, 20.93], [1.53, 6.33, 21.03], [-0.46, 2.64, 21.98], [2.35, 1.13, 22.08], [2.56, 4.15, 22.19], [2.86, 11.52, 22.25], [2.74, 8.56, 22.42], [-0.69, 9.95, 22.65], [4.71, 0.89, 22.75], [4.57, 4.25, 22.85], [1.4, 10.08, 22.88], [-1.5, 8.07, 22.96], [-1.43, 11.95, 23.05], [1.75, 6.17, 23.11], [1.4, 2.7, 23.22], [3.92, 6.16, 23.29], [0.41, 7.73, 23.57], [0.22, 4.65, 23.62], [0.65, 11.96, 23.7], [3.96, 2.57, 23.93], [0.37, 0.95, 24.03], [1.74, 9.9, 24.88], [-1.84, 8.28, 25.03], [-1.62, 11.52, 25.27], [1.84, 6.06, 25.24], [1.7, 2.97, 25.38], [4.34, 4.67, 25.73], [0.58, 8.16, 25.67], [0.35, 4.58, 25.79], [0.57, 11.53, 25.81], [3.63, 2.74, 25.93], [0.72, 0.78, 26.05], [3.61, 6.58, 26.03], [3.49, 9.94, 26.19], [2.93, 0.8, 26.37], [5.57, 2.38, 26.4], [2.46, 12.0, 26.92], [-0.53, 6.67, 26.68], [-0.08, 9.81, 26.91], [2.35, 8.07, 26.84], [0.83, 4.65, 27.94], [3.5, 2.88, 27.99], [3.55, 6.17, 28.14], [0.95, 1.25, 28.1], [3.67, 9.68, 28.31], [1.32, 10.98, 29.68], [-0.41, 2.82, 28.58], [-0.53, 6.17, 28.64], [3.06, 12.06, 29.24], [-0.61, 10.41, 28.79], [2.94, 0.84, 28.68], [2.55, 8.06, 29.0], [2.67, 4.47, 29.11], [0.36, 7.8, 29.35], [1.92, 8.85, 30.96], [1.03, 5.78, 30.91], [4.92, 1.15, 29.62], [5.1, 4.55, 29.65], [0.29, 2.8, 30.93], [-1.61, 9.98, 43.2], [1.12, 12.54, 41.97], [-1.75, 11.67, 41.33], [2.21, 10.57, 40.86], [-0.85, 9.75, 39.93], [2.16, 12.26, 38.93], [-0.89, 11.44, 38.1], [3.12, 10.33, 37.6], [0.08, 9.5, 36.8], [3.06, 12.02, 35.71], [0.04, 11.2, 34.91], [-2.13, 10.1, 34.41], [1.78, 12.43, 33.54], [-2.16, 11.77, 32.49], [1.09, 10.86, 31.66], [-1.15, 9.82, 31.28], [3.79, 6.82, 43.2], [0.35, 9.37, 41.97], [3.65, 8.51, 41.33], [1.43, 7.41, 40.86], [4.56, 6.59, 39.93], [1.39, 9.1, 38.93], [-1.67, 8.28, 38.1], [2.34, 7.16, 37.6], [-0.7, 6.34, 36.8], [2.3, 8.86, 35.72], [-0.75, 8.04, 34.94], [3.26, 6.92, 34.41], [0.96, 9.24, 33.61], [3.19, 8.65, 32.58], [0.3, 7.7, 31.64], [4.1, 6.77, 31.19], [3.02, 3.66, 43.2], [-0.43, 6.21, 41.97], [2.88, 5.35, 41.33], [0.66, 4.24, 40.86], [3.78, 3.42, 39.93], [0.62, 5.94, 38.93], [3.74, 5.12, 38.1], [1.57, 4.0, 37.6], [4.71, 3.18, 36.8], [1.51, 5.7, 35.72], [4.64, 4.88, 34.94], [2.46, 3.76, 34.4], [0.16, 6.11, 33.61], [2.36, 5.49, 32.56], [-0.58, 4.6, 31.71], [3.26, 3.51, 31.34], [2.25, 0.49, 43.2], [4.98, 3.05, 41.97], [2.1, 2.18, 41.33], [-0.11, 1.08, 40.86], [3.01, 0.26, 39.93], [-0.16, 2.77, 38.93], [2.96, 1.95, 38.1], [0.8, 0.84, 37.6], [3.93, 0.01, 36.8], [0.74, 2.52, 35.73], [3.87, 1.7, 34.92], [1.71, 0.59, 34.4], [-0.61, 2.97, 33.64], [1.54, 2.27, 32.55], [4.88, 1.53, 31.69], [2.66, 0.36, 31.26]], "largest_force_eV_per_A": 0.105}, "notes_on_the_results": {"warnings": ["The Fermi level has reached r²SCAN's own conduction band, whose carriers hold it back, so the barriers are less sure. The edges are read just behind the relaxed atoms.", "A negative barrier's size isn't reliable, since the edges were corrected after the charge had settled, and the k-mesh misses the band's extremum. It means that there is little or no barrier, and that the other is about the gap.", "TaP has few states at its Fermi level, which its faces, strain or doping can therefore move, and it's calculated without spin–orbit coupling.", "The joined cell has rearranged, moving an atom of O in In₄Sn₃O₁₂ by 1.7 Å, and another search could end elsewhere.", "The crystals have begun to react or mix, and the values include that. These atoms have lost at least half of their shortest bonds to their own crystal, and are bonded to the other: 1 O of In₄Sn₃O₁₂ (from Sn to Ta) and 2 O of In₄Sn₃O₁₂ (from In to Ta)."]}, "run_times": ["structure search with the learned potential PET-MAD and D3 (216 atoms): 2,070 s on 16 vCPUs (AMD EPYC).", "r²SCAN+rVV10 potentials and edges of a bulk crystal in our DFT code (38 atoms): 14 s on 16 vCPUs (AMD EPYC).", "HSE06 band edges of a bulk crystal in our DFT code (38 atoms): 17 s on 60 vCPUs (AMD EPYC).", "r²SCAN+rVV10 relaxation of a slab in our DFT code, 6 runs (64 to 216 atoms): 93 to 3,547 s each on 16 vCPUs (AMD EPYC, Intel Xeon).", "r²SCAN+rVV10 single point of a slab in our DFT code, 4 runs (152 to 216 atoms): 120 to 444 s each on 60 vCPUs (AMD EPYC, Intel Xeon).", "r²SCAN+rVV10 single point of a slab in our DFT code (64 atoms): 49 s on 16 vCPUs (AMD EPYC)."]}